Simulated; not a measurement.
{"formula": "Fr2Pt3Te4", "space_group": "Fmmm", "property": "relaxed structure and formation energy", "method": {"name": "r²SCAN+rVV10", "program": "our DFT code", "known_error": "On compounds with a large volume per atom in our tests, it missed measured formation enthalpies by 0.06 eV per atom and volumes by 1.7% on average."}, "notes": ["A learned potential took the relaxation's first steps, and DFT finished it. No distortion of lower symmetry was looked for, except any that an order of spins or orbitals brings, so the crystal may be unstable against one.", "The values with spin–orbit coupling rest on a further run, with no atom moved. All the others leave it out. In our tests on six compounds, our DFT code and VASP differed by 0.01 eV per atom on average in the coupling's effect on the formation energy.", "The hull is built from a list of measured and predicted phases of these elements, in the same method. Most of those were relaxed by a learned potential and then loosely by DFT, which in a few left the potential's cell as it was.", "A label such as Pt1 counts that element's sites, in the structure's order.", "The formation energy is relative to bcc Fr (a calculated form, as the solid has never been made), fcc Pt and trigonal Te.", "Our list of phases has no other structure of this formula, so none was compared.", "Nearly all the compounds of Fr from which the hull is built are copies of like elements' compounds, so a missing competing phase is likelier than usual.", "Francium has no stable isotope, so this crystal is radioactive.", "The gap in r²SCAN+rVV10 is typically 20 to 30% too narrow, by our tests."], "structure": {"cell": {"a": 6.99, "b": 12.182, "c": 14.314}, "sites": [["Fr", "8i", 0, 0, 0.3601], ["Pt", "4a", 0, 0, 0], ["Pt", "8e", 0.25, 0.25, 0], ["Te", "16m", 0, 0.1664, 0.1175]], "relaxed_in": "r²SCAN+rVV10", "before_relaxation": {"source": "a guess, made by putting other elements into another crystal's structure, with its cell estimated from like compounds, by learned potentials and a fit to DFT's volumes", "space_group": "Fmmm", "cell": {"a": 7.085, "b": 12.108, "c": 15.016}, "sites": [["Fr", "8i", 0, 0, 0.3619], ["Pt", "4a", 0, 0, 0], ["Pt", "8e", 0.25, 0.25, 0], ["Te", "16m", 0, 0.1674, 0.1152]]}}, "values": {"formation_energy_eV_per_atom": -0.697, "energy_above_hull_meV_per_atom": 3, "band_gap_eV": 1.2, "gap_is_direct": false, "least_direct_gap_eV": 1.36, "density_g_per_cm3": 8.4, "volume_Å3_per_atom": 33.86, "magnetic_order": "none", "formation_energy_with_spin_orbit_eV_per_atom": -0.661, "band_gap_with_spin_orbit_eV": 1.16, "least_direct_gap_with_spin_orbit_eV": 1.31, "dimensions_of_bonding": 3, "is_polar": false, "nearest_neighbours_Å": {"Pt–Te": 2.63, "Fr–Fr": 4.0}, "neighbours": {"Fr": "3 Fr (1 at 4.00 and 2 at 4.71 Å), 8 Te (2 at 4.02, 4 at 4.05 and 2 at 4.08 Å) and 6 Pt (2 at 4.03 and 4 at 4.04 Å)", "Pt1": "4 Te at 2.63 Å, 4 Pt at 3.51 Å and 4 Fr at 4.03 Å", "Pt2": "4 Te at 2.63 Å, 4 Pt (2 at 3.50 and 2 at 3.51 Å) and 4 Fr at 4.04 Å", "Te": "3 Pt at 2.63 Å and 4 Fr (1 at 4.02, 2 at 4.05 and 1 at 4.08 Å)"}, "lowest_mixture_of_other_formulas": [{"formula": "FrPt2Te3", "space_group": "R-3m", "share_of_atoms": 0.667, "formation_energy_eV_per_atom": -0.664, "structure_is_by_analogy": true}, {"formula": "Fr2PtTe2", "space_group": "Immm", "share_of_atoms": 0.278, "formation_energy_eV_per_atom": -0.927, "structure_is_by_analogy": true}, {"formula": "Pt", "share_of_atoms": 0.056}], "energy_above_that_mixture_meV_per_atom": 3}, "notes_on_the_results": {"notes": ["Through its 4 Te, each Pt shares edges with 4 Pt. That count leaves out Fr.", "The relaxed crystal is itself among the listed phases, one built by analogy with a form of Cs₂Pt₃Se₄.", "No moments survive from a start with parallel spins.", "The band gap is indirect, from the zone-boundary point k = (0, 1, 1) to a point near k = (0.41, 0, 1). The least direct gap lies at the zone-boundary point k = (0, 1, 1). Here k is in the reciprocal axes of the conventional cell."]}, "run_times": {"relaxation_and_ground_state": ["The learned potential PET-MAD, first guess at the structure, which DFT may not use (9 atoms): 19 s on 4 vCPUs (AMD EPYC).", "Our DFT code, r²SCAN+rVV10 single point, 3 runs (9 atoms): from 25 s (3×3×3 k-mesh) to 84 s (32 k-points, spin-polarised) on 4 vCPUs (Intel Xeon), summing to 3.0 min.", "Our DFT code, r²SCAN+rVV10 relaxation (9 atoms, 32 k-points, 10 steps): 2.9 min on 4 vCPUs (AMD EPYC).", "Our DFT code, r²SCAN+rVV10 single point with band energies (9 atoms, 32 k-points, bands at 53 k-points): 20 s on 16 vCPUs (Intel Xeon).", "Our DFT code, r²SCAN+rVV10 single point with band energies, 2 runs (9 atoms, 32 k-points): 57 s (bands at 26 k-points) and 59 s (bands at 29 k-points) on 4 vCPUs (Intel Xeon).", "Our DFT code, r²SCAN+rVV10+SOC single point with band energies (9 atoms, 3×3×3 k-mesh, bands at 12 k-points): 58 s on 16 vCPUs (Intel Xeon).", "Together these used 54 vCPU-minutes."]}}